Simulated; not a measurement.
{"material": "Pnma BaBr₂(101) on Pna2₁ MgSiN₂(100)", "family": "junctions of semiconductors and insulators", "design": {"substrate": "MgSiN2", "film": "BaBr2", "fit": 1}, "method": "One abrupt interface between two stoichiometric slabs in vacuum, at 0 K, with the film strained to the substrate. Indices are on the axes of each space group's standard setting. Each crystal was relaxed beforehand in r²SCAN+rVV10 in VASP. The learned potential PET-MAD ranked its faces and endings, and with D3 chose the arrangement, and but for magnetic metals and some other magnets set the film's thinning and inner displacements and each slab's far face, which DFT holds as they are. r²SCAN+rVV10 in our DFT code (PAW, 480 eV, dipole correction) relaxed up to 6 Å on each side of the interface, and the same atoms of each slab alone, for up to three pairs of endings. The values are those of the pair with the highest work of separation less the cost of its two cuts, which is the potential's less what the bare slabs gain in DFT. Band edges are those of the unstrained bulk crystals in HSE06, plus any spin–orbit shift from r²SCAN in VASP, lined up by the atoms' potentials in each slab's middle, and followed to the interface along any field there.", "check_against_measurements": {"summary": "The valence offsets were compared with published measurements on 103 pairs, whatever face was measured, and the conduction offsets on 40, many of them derived from measured gaps. They were 0.91 and 0.93 eV off (root mean square). Half of the valence offsets were within 0.38 eV, but 19 missed by over 1 eV, and the worst by 3.9 eV. Sorted afterwards, those with a face that is said to be made neutral by a partly filled plane, or with a warning of a field, did no better than predicting no change, and those with a gap of over 6 eV were about 1.2 eV off. The work and the dipole are unchecked. About a fifth of the library was added after this comparison: most of its magnets, ordered alloys and semimetals, every crystal of over 24 atoms, and those with Pr, Nd or a noble gas.", "properties": {"valence offset": {"bar": "missed, with a mean error in a change of 0.92 eV, against a bar of 0.35 and 1.76 for predicting no change", "least_change_taken_as_resolved": "0.95 eV"}, "conduction offset": {"bar": "missed, with a mean error in a change of 0.70 eV, against a bar of 0.35 and 1.42 for predicting no change", "least_change_taken_as_resolved": "0.95 eV"}}}, "warnings": ["Nothing tests how far the two crystals would react in time, or whether this interface could be grown. Other faces, endings or oxygen contents can give very different values."], "caution": "Some of these results are doubtful; see the notes after them.", "substrate": {"formula": "MgSiN2", "space_group": "Pna2_1", "lattice_lengths_A": [5.261, 6.445, 4.974], "face": "(100)", "cells_in_the_ending": 1, "outer_planes_before_relaxing": "MgSiN, N at 0.3 Å, MgSiN at 0.9 Å, N at 1.1 Å", "on_the_relaxed_bare_face": "each element's outermost atom lies at a depth of 0.0 Å for N, 0.0 Å for Mg and 0.6 Å for Si", "hse06_gap_eV": 5.59, "r2scan_rvv10_gap_without_spin_orbit_coupling_eV": 4.77, "spin_orbit_coupling_included": false, "bare_ionisation_energy_eV": 6.36, "bare_electron_affinity_eV": 0.78}, "film": {"formula": "BaBr2", "space_group": "Pnma", "lattice_lengths_A": [8.241, 4.939, 9.924], "face": "(101)", "cells_in_the_ending": 1, "outer_planes_before_relaxing": "Br, BaBr at 2.1 Å", "on_the_relaxed_bare_face": "each element's outermost atom lies at a depth of 0.0 Å for Br and 1.8 Å for Ba", "note": "The lattice lengths are the unstrained crystal's, and the bare levels the strained film's.", "hse06_gap_eV": 5.19, "r2scan_rvv10_gap_without_spin_orbit_coupling_eV": 4.68, "spin_orbit_coupling_included": true, "bare_ionisation_energy_eV": 8.22, "bare_electron_affinity_eV": 3.03}, "fit": "1 cell of BaBr₂(101) on 2 of MgSiN₂(100), with [010] along [001], in 64.1 Å² and 148 atoms; the film is strained by +0.7% and −0.1% in the plane and −0.2% along its normal", "values": {"valence_offset_eV": -0.48, "conduction_offset_eV": -0.88, "work_of_separation_J_per_m2": 0.97, "shortest_distance_across_A": 2.44, "interface_dipole_eV": 1.37, "alignment": "staggered (type II), with the lower conduction edge in BaBr₂ and the higher valence edge in MgSiN₂"}, "standard_errors": {}, "definitions": {"valence_offset_eV": "The film's valence edge less the substrate's.", "conduction_offset_eV": "The film's conduction edge less the substrate's.", "work_of_separation_J_per_m2": "The energy to part the interface into two relaxed slabs, with the film still strained.", "shortest_distance_across_A": "The shortest distance between an atom of the substrate and one of the film.", "interface_dipole_eV": "How far joining raises the film's levels against the substrate's, from where a common vacuum level puts them."}, "search": ["the learned potential PET-MAD, with D3's dispersion, relaxed 32 placings of 2 pairs of endings, and has a work of separation of 1.02 J/m² for this one", "MgSiN₂ ends, before relaxing and in one cell of its face, in MgSiN, N at 0.3 Å, MgSiN at 0.9 Å, N at 1.1 Å", "BaBr₂ ends, before relaxing and in one cell of its face, in Br, BaBr at 2.1 Å"], "other_endings": ["in the same DFT with BaBr₂ ending in Br, Ba at 1.3 Å, Br at 1.8 Å, Br at 2.4 Å, which ranks 0.12 J/m² behind: valence offset −1.49 eV, conduction offset −1.89 eV, dipole −0.28 eV and work of separation 0.86 J/m², with a bare ionisation energy of 7.58 eV for BaBr₂ and Br–Si nearest across (its joined cell's furthest atom, of Br, moved 3.39 Å; less sure, for a rearranged joined cell)"], "bonding": "shortest distance across 2.44 Å (Br–Si, the film's atom first); contacts within 1.17 times their covalent radii and 0.7 Å of both atoms' shortest: Br–Si 3.1 per nm² at 2.44–2.58 Å, Ba–N 4.7 per nm² at 2.59–2.95 Å, Br–Mg 3.1 per nm² at 2.68–3.01 Å, Ba–Si 1.6 per nm² at 3.33 Å", "structure": {"cell_A": [[4.974, 0.0, 0.0], [0.0, 12.891, 0.0], [0.0, 0.0, 51.84]], "symbols": "N Mg Si N N Si Mg N N Mg Si N N Si Mg N N Mg Si N N Si Mg N N Mg Si N N Si Mg N N Mg Si N N Si Mg N N Mg Si N N Si Mg N N Mg Si N N Si Mg N N Mg Si N N Si Mg N N Mg Si N N Si Mg N N Mg Si N N Si Mg N N Mg Si N N Si Mg N N Mg Si N N Si Mg N N Mg Si N N Si Mg N N Mg Si N N Si Mg N Br Ba Br Br Ba Br Br Ba Br Br Br Ba Ba Br Br Br Ba Br Br Ba Br Br Br Ba Ba Br Br Br Ba Br Br Ba Br Br Ba Br", "substrate_atoms": 112, "positions_from_the_learned_potential_A": [[0.39, 5.49, 6.79], [2.4, 5.61, 6.83], [2.31, 2.47, 7.35], [0.69, 2.6, 7.13], [3.2, 3.86, 7.58], [4.96, 4.11, 7.64], [4.97, 0.76, 7.69], [2.89, 0.97, 7.88], [0.36, 4.2, 9.41], [2.49, 4.06, 9.58], [2.41, 0.79, 9.61], [0.7, 0.61, 9.7], [3.19, 5.84, 10.23], [4.92, 5.63, 10.32], [4.97, 2.42, 10.39], [2.87, 2.22, 10.52], [0.38, 5.44, 12.01], [2.48, 5.65, 12.15], [2.42, 2.41, 12.22], [0.69, 2.61, 12.33], [3.18, 3.84, 12.84], [4.91, 4.03, 12.96], [4.97, 0.79, 13.03], [2.87, 1.0, 13.16], [0.38, 4.22, 14.64], [2.48, 4.01, 14.78], [2.42, 0.81, 14.85], [0.69, 0.62, 14.96], [3.18, 5.83, 15.47], [4.91, 5.64, 15.59], [4.97, 2.43, 15.66], [2.87, 2.22, 15.79], [0.38, 5.44, 17.27], [2.48, 5.65, 17.41], [2.42, 2.41, 17.48], [0.69, 2.61, 17.59], [3.18, 3.84, 18.11], [4.91, 4.03, 18.22], [4.97, 0.79, 18.29], [2.87, 1.0, 18.42], [0.38, 4.25, 19.91], [2.49, 4.05, 20.06], [2.43, 0.81, 20.1], [0.7, 0.61, 20.19], [3.19, 5.85, 20.78], [4.91, 5.66, 20.87], [4.97, 2.43, 20.84], [2.87, 2.23, 21.01], [0.4, 5.46, 22.58], [2.51, 5.71, 22.81], [2.47, 2.36, 22.73], [0.71, 2.57, 22.8], [3.19, 3.81, 23.31], [4.85, 3.97, 23.26], [4.92, 0.77, 23.39], [2.89, 0.98, 23.66], [0.39, 11.93, 6.79], [2.4, 12.06, 6.83], [2.31, 8.91, 7.35], [0.69, 9.04, 7.13], [3.2, 10.3, 7.58], [4.96, 10.56, 7.64], [4.97, 7.2, 7.69], [2.89, 7.42, 7.88], [0.36, 10.65, 9.41], [2.49, 10.5, 9.58], [2.41, 7.23, 9.61], [0.7, 7.06, 9.7], [3.19, 12.28, 10.23], [4.92, 12.07, 10.32], [4.97, 8.87, 10.39], [2.87, 8.66, 10.52], [0.38, 11.89, 12.01], [2.48, 12.1, 12.15], [2.42, 8.86, 12.22], [0.69, 9.05, 12.33], [3.18, 10.28, 12.84], [4.91, 10.48, 12.96], [4.97, 7.24, 13.03], [2.87, 7.45, 13.16], [0.38, 10.67, 14.64], [2.48, 10.46, 14.78], [2.42, 7.25, 14.85], [0.69, 7.06, 14.96], [3.18, 12.27, 15.47], [4.91, 12.08, 15.59], [4.97, 8.88, 15.66], [2.87, 8.67, 15.79], [0.38, 11.89, 17.27], [2.48, 12.1, 17.41], [2.42, 8.86, 17.48], [0.69, 9.05, 17.59], [3.18, 10.28, 18.11], [4.91, 10.48, 18.22], [4.97, 7.24, 18.29], [2.87, 7.45, 18.42], [0.38, 10.66, 19.9], [2.48, 10.46, 20.03], [2.43, 7.27, 20.13], [0.7, 7.07, 20.23], [3.18, 12.27, 20.73], [4.9, 12.08, 20.78], [0.0, 8.85, 20.93], [2.85, 8.7, 21.06], [0.4, 11.89, 22.45], [2.48, 12.11, 22.72], [2.47, 8.81, 22.8], [0.71, 9.07, 22.93], [3.19, 10.3, 23.41], [4.85, 10.49, 23.26], [4.95, 7.25, 23.73], [2.9, 7.48, 23.74], [2.8, 2.18, 45.05], [0.31, 2.92, 43.27], [2.79, 5.53, 42.91], [2.79, 9.4, 42.17], [0.3, 7.28, 41.51], [2.8, 1.55, 41.28], [0.31, 4.27, 40.21], [2.79, 11.63, 39.77], [0.31, 9.68, 39.34], [2.8, 6.77, 38.78], [0.31, 0.57, 38.42], [2.8, 3.35, 38.37], [0.31, 7.77, 36.73], [2.8, 10.56, 36.65], [0.31, 4.43, 36.29], [2.8, 1.52, 35.73], [0.31, 12.39, 35.23], [2.8, 6.92, 34.86], [0.31, 9.46, 33.91], [2.8, 3.99, 33.55], [0.31, 1.97, 33.04], [2.8, 11.95, 32.49], [0.31, 5.82, 32.13], [2.8, 8.61, 32.04], [0.31, 12.73, 30.48], [2.79, 3.29, 30.31], [0.31, 9.59, 30.13], [2.8, 7.06, 29.05], [0.3, 5.07, 29.05], [2.8, 12.03, 28.3], [0.3, 1.91, 28.09], [2.8, 9.28, 26.12], [0.32, 7.41, 26.38], [0.38, 11.54, 25.51], [2.79, 1.75, 26.14], [0.46, 4.1, 25.59]], "relaxed_positions_A": [[0.39, 5.49, 6.79], [2.4, 5.61, 6.83], [2.31, 2.47, 7.35], [0.69, 2.6, 7.13], [3.2, 3.86, 7.58], [4.96, 4.11, 7.64], [4.97, 0.76, 7.69], [2.89, 0.97, 7.88], [0.36, 4.2, 9.41], [2.49, 4.06, 9.58], [2.41, 0.79, 9.61], [0.7, 0.61, 9.7], [3.19, 5.84, 10.23], [4.92, 5.63, 10.32], [4.97, 2.42, 10.39], [2.87, 2.22, 10.52], [0.38, 5.44, 12.01], [2.48, 5.65, 12.15], [2.42, 2.41, 12.22], [0.69, 2.61, 12.33], [3.18, 3.84, 12.84], [4.91, 4.03, 12.96], [4.97, 0.79, 13.03], [2.87, 1.0, 13.16], [0.38, 4.22, 14.64], [2.48, 4.01, 14.78], [2.42, 0.81, 14.85], [0.69, 0.62, 14.96], [3.18, 5.83, 15.47], [4.91, 5.64, 15.59], [4.97, 2.43, 15.66], [2.87, 2.22, 15.79], [0.38, 5.44, 17.27], [2.48, 5.65, 17.41], [2.42, 2.41, 17.48], [0.69, 2.61, 17.59], [3.18, 3.84, 18.11], [4.91, 4.03, 18.22], [4.97, 0.79, 18.29], [2.87, 1.0, 18.42], [0.38, 4.25, 19.92], [2.49, 4.05, 20.06], [2.43, 0.81, 20.1], [0.7, 0.61, 20.2], [3.19, 5.85, 20.78], [4.91, 5.66, 20.87], [4.97, 2.42, 20.85], [2.87, 2.23, 21.02], [0.4, 5.46, 22.58], [2.51, 5.7, 22.82], [2.47, 2.36, 22.74], [0.71, 2.57, 22.82], [3.2, 3.81, 23.33], [4.86, 3.98, 23.27], [4.93, 0.77, 23.42], [2.89, 0.97, 23.66], [0.39, 11.93, 6.79], [2.4, 12.06, 6.83], [2.31, 8.91, 7.35], [0.69, 9.04, 7.13], [3.2, 10.3, 7.58], [4.96, 10.56, 7.64], [4.97, 7.2, 7.69], [2.89, 7.42, 7.88], [0.36, 10.65, 9.41], [2.49, 10.5, 9.58], [2.41, 7.23, 9.61], [0.7, 7.06, 9.7], [3.19, 12.28, 10.23], [4.92, 12.07, 10.32], [4.97, 8.87, 10.39], [2.87, 8.66, 10.52], [0.38, 11.89, 12.01], [2.48, 12.1, 12.15], [2.42, 8.86, 12.22], [0.69, 9.05, 12.33], [3.18, 10.28, 12.84], [4.91, 10.48, 12.96], [4.97, 7.24, 13.03], [2.87, 7.45, 13.16], [0.38, 10.67, 14.64], [2.48, 10.46, 14.78], [2.42, 7.25, 14.85], [0.69, 7.06, 14.96], [3.18, 12.27, 15.47], [4.91, 12.08, 15.59], [4.97, 8.88, 15.66], [2.87, 8.67, 15.79], [0.38, 11.89, 17.27], [2.48, 12.1, 17.41], [2.42, 8.86, 17.48], [0.69, 9.05, 17.59], [3.18, 10.28, 18.11], [4.91, 10.48, 18.22], [4.97, 7.24, 18.29], [2.87, 7.45, 18.42], [0.38, 10.66, 19.9], [2.48, 10.46, 20.03], [2.43, 7.27, 20.13], [0.7, 7.07, 20.23], [3.18, 12.27, 20.74], [4.9, 12.09, 20.79], [0.0, 8.85, 20.94], [2.85, 8.7, 21.06], [0.41, 11.89, 22.46], [2.49, 12.1, 22.73], [2.48, 8.8, 22.79], [0.72, 9.07, 22.95], [3.2, 10.29, 23.41], [4.85, 10.49, 23.26], [4.96, 7.25, 23.74], [2.9, 7.48, 23.74], [2.79, 2.18, 45.06], [0.3, 2.91, 43.27], [2.79, 5.52, 42.91], [2.79, 9.39, 42.18], [0.3, 7.27, 41.51], [2.79, 1.54, 41.28], [0.31, 4.27, 40.21], [2.79, 11.62, 39.78], [0.31, 9.67, 39.35], [2.8, 6.76, 38.78], [0.3, 0.56, 38.42], [2.8, 3.34, 38.37], [0.31, 7.77, 36.73], [2.79, 10.55, 36.65], [0.31, 4.42, 36.29], [2.79, 1.51, 35.73], [0.31, 12.38, 35.23], [2.8, 6.91, 34.86], [0.31, 9.45, 33.92], [2.79, 3.98, 33.55], [0.31, 1.96, 33.04], [2.79, 11.94, 32.49], [0.3, 5.82, 32.13], [2.8, 8.6, 32.04], [0.31, 12.72, 30.46], [2.79, 3.29, 30.33], [0.31, 9.57, 30.15], [2.79, 7.03, 29.08], [0.3, 5.06, 29.04], [2.8, 12.01, 28.34], [0.3, 1.89, 28.1], [2.79, 9.28, 26.07], [0.31, 7.43, 26.39], [0.37, 11.58, 25.55], [2.79, 1.74, 26.13], [0.47, 4.11, 25.63]], "largest_force_eV_per_A": 0.065}, "notes_on_the_results": {"warnings": ["The joined cell has rearranged, moving an atom of Br in BaBr₂ by 2.9 Å, and another search could end elsewhere."]}, "run_times": ["structure search with the learned potential PET-MAD and D3 (148 atoms): 480 s on 16 vCPUs (AMD EPYC).", "r²SCAN+rVV10 potentials and edges of a bulk crystal in our DFT code, 2 runs (12 to 16 atoms): 6 s each on 16 vCPUs (AMD EPYC).", "HSE06 band edges of a bulk crystal in our DFT code, 2 runs (12 to 16 atoms): 11 to 16 s each on 16 vCPUs (AMD EPYC, Intel Xeon).", "r²SCAN+rVV10 relaxation of a slab in our DFT code, 5 runs (36 to 148 atoms): 64 to 852 s each on 16 vCPUs (Intel Xeon).", "r²SCAN+rVV10 single point of a slab in our DFT code, 5 runs (36 to 148 atoms): 27 to 227 s each on 16 vCPUs (Intel Xeon)."]}